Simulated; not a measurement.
{"formula": "PbMg6O8", "space_group": "Fm-3m", "property": "band gap", "method": {"name": "HSE06, without phonons or spin–orbit coupling, but for the values that name the coupling", "program": "dft", "known_error": "In our tests on 150 semiconductors to which it gave 1 to 4 eV, HSE06 missed the measured gap by 0.3 eV on average, and was up to about 1 eV too narrow in ionic ones."}, "notes": ["The change that spin–orbit coupling makes to the gap is from HSE06 made self-consistent with it."], "values": {"band_gap_eV": 3.83, "gap_type": "direct", "valence_top_at": "Γ", "conduction_bottom_at": "Γ", "least_direct_gap_eV": 3.83, "band_gap_with_spin_orbit_eV": 3.83, "least_direct_gap_with_spin_orbit_eV": 3.83}, "structure": {"cell": {"a": 8.615}, "sites": [["Mg", "24d", 0, 0.25, 0.25], ["Pb", "4a", 0, 0, 0], ["O", "8c", 0.25, 0.25, 0.25], ["O", "24e", 0.247, 0, 0]], "relaxed_in": "r²SCAN", "starting_structure": "a guess, made by putting other elements into a known structure and scaling its cell"}, "ground_state": {"method": "r²SCAN", "program": "dft", "energy_above_hull_meV_per_atom": 121, "band_gap_eV": 2.92, "band_gap_with_spin_orbit_eV": 2.92, "magnetic_order": "none"}, "notes_on_the_results": {"notes": ["The valence bands are as high at X, to within 0.01 eV."]}, "run_times": {"this_property": ["HSE06 single point (15 atoms, 4×4×4 k-mesh): 12 s on 16 vCPUs (Intel Xeon).", "HSE06 single point with band energies (15 atoms, 3×3×3 k-mesh, bands at 1 k-point): 6 s on 16 vCPUs (Intel Xeon).", "HSE06+SOC single point with band energies (15 atoms, 3×3×3 k-mesh, bands at 1 k-point): 32 s on 16 vCPUs (Intel Xeon).", "Together these used 13 vCPU-minutes."]}}